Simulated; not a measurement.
{"material": "R-3m SrCN₂(01-12) on P-3m1 CaMg₂As₂(0001)", "family": "junctions of semiconductors and insulators", "design": {"substrate": "CaMg2As2", "film": "SrCN2", "fit": 1}, "method": "One abrupt interface between two stoichiometric slabs in vacuum, at 0 K, with the film strained to the substrate. Indices are on the axes of each space group's standard setting. Each crystal was relaxed beforehand in r²SCAN+rVV10 in VASP. The learned potential PET-MAD ranked its faces and endings, and with D3 chose the arrangement, and but for magnetic metals and some other magnets set the film's thinning and inner displacements and each slab's far face, which DFT holds as they are. r²SCAN+rVV10 in our DFT code (PAW, 480 eV, dipole correction) relaxed up to 6 Å on each side of the interface, and the same atoms of each slab alone, for up to three pairs of endings. The values are those of the pair with the highest work of separation less the cost of its two cuts, which is the potential's less what the bare slabs gain in DFT. Band edges are those of the unstrained bulk crystals in HSE06, plus any spin–orbit shift from r²SCAN in VASP, lined up by the atoms' potentials in each slab's middle, and followed to the interface along any field there.", "check_against_measurements": {"summary": "The valence offsets were compared with published measurements on 103 pairs, whatever face was measured, and the conduction offsets on 40, many of them derived from measured gaps. They were 0.91 and 0.93 eV off (root mean square). Half of the valence offsets were within 0.38 eV, but 19 missed by over 1 eV, and the worst by 3.9 eV. Sorted afterwards, those with a face that is said to be made neutral by a partly filled plane, or with a warning of a field, did no better than predicting no change, and those with a gap of over 6 eV were about 1.2 eV off. The work and the dipole are unchecked. About a fifth of the library was added after this comparison: most of its magnets, ordered alloys and semimetals, every crystal of over 24 atoms, and those with Pr, Nd or a noble gas.", "properties": {"valence offset": {"bar": "missed, with a mean error in a change of 0.92 eV, against a bar of 0.35 and 1.76 for predicting no change", "least_change_taken_as_resolved": "0.95 eV"}, "conduction offset": {"bar": "missed, with a mean error in a change of 0.70 eV, against a bar of 0.35 and 1.42 for predicting no change", "least_change_taken_as_resolved": "0.95 eV"}}}, "known_limit": "Our DFT code often warns that a k-mesh, which is shifted off Γ, lacks the crystal's symmetry. For 107 bulk crystals with that warning, the HSE06 gaps were within 0.1 eV of VASP's. Its effect on the slabs is untested.", "warnings": ["Nothing tests how far the two crystals would react in time, or whether this interface could be grown. Other faces, endings or oxygen contents can give very different values."], "substrate": {"formula": "CaMg2As2", "space_group": "P-3m1", "lattice_lengths_A": [4.335, 4.335, 7.099], "face": "(0001)", "cells_in_the_ending": 1, "outer_planes_before_relaxing": "Mg, As at 0.8 Å, Ca at 2.6 Å", "on_the_relaxed_bare_face": "each element's outermost atom lies at a depth of 0.0 Å for Mg, 0.6 Å for As and 2.5 Å for Ca", "hse06_gap_eV": 1.84, "r2scan_rvv10_gap_without_spin_orbit_coupling_eV": 1.64, "spin_orbit_coupling_included": true, "bare_ionisation_energy_eV": 3.96, "bare_electron_affinity_eV": 2.11}, "film": {"formula": "SrCN2", "space_group": "R-3m", "lattice_lengths_A": [3.952, 3.952, 15.122], "face": "(01-12)", "cells_in_the_ending": 1, "outer_planes_before_relaxing": "N, SrC at 0.5 Å, N at 1.0 Å", "on_the_relaxed_bare_face": "each element's outermost atom lies at a depth of 0.0 Å for N, 0.5 Å for C and 0.6 Å for Sr", "note": "The lattice lengths are the unstrained crystal's, and the bare levels the strained film's.", "hse06_gap_eV": 4.41, "r2scan_rvv10_gap_without_spin_orbit_coupling_eV": 3.46, "spin_orbit_coupling_included": true, "bare_ionisation_energy_eV": 5.36, "bare_electron_affinity_eV": 0.95}, "fit": "4 cells of SrCN₂(01-12) on 5 of CaMg₂As₂(0001), with [2-1-10] along [1-100], in 81.4 Å² and 171 atoms; the film is strained by −2.1% and −5.0% in the plane and +4.1% along its normal", "values": {"valence_offset_eV": -2.98, "conduction_offset_eV": -0.42, "work_of_separation_J_per_m2": 0.83, "shortest_distance_across_A": 2.14, "interface_dipole_eV": -1.58, "alignment": "staggered (type II), with the lower conduction edge in SrCN₂ and the higher valence edge in CaMg₂As₂"}, "standard_errors": {}, "definitions": {"valence_offset_eV": "The film's valence edge less the substrate's.", "conduction_offset_eV": "The film's conduction edge less the substrate's.", "work_of_separation_J_per_m2": "The energy to part the interface into two relaxed slabs, with the film still strained.", "shortest_distance_across_A": "The shortest distance between an atom of the substrate and one of the film.", "interface_dipole_eV": "How far joining raises the film's levels against the substrate's, from where a common vacuum level puts them."}, "search": ["the learned potential PET-MAD, with D3's dispersion, relaxed 32 placings, and has a work of separation of 1.00 J/m² for this one", "CaMg₂As₂ ends, before relaxing and in one cell of its face, in Mg, As at 0.8 Å, Ca at 2.6 Å", "SrCN₂ ends, before relaxing and in one cell of its face, in N, SrC at 0.5 Å, N at 1.0 Å"], "other_endings": [], "bonding": "shortest distance across 2.14 Å (N–Mg, the film's atom first); contacts within 1.17 times their covalent radii and 0.7 Å of both atoms' shortest: N–Mg 6.1 per nm² at 2.14–2.34 Å, Sr–As 3.7 per nm² at 3.25–3.45 Å", "structure": {"cell_A": [[0.0, 7.509, 0.0], [-10.839, -3.755, 0.0], [0.0, 0.0, 51.84]], "symbols": "Mg As Ca As Mg Mg As Ca As Mg Mg As Ca As Mg Mg As Ca As Mg Mg As Ca As Mg Mg As Ca As Mg Mg As Ca As Mg Mg As Ca As Mg Mg As Ca As Mg Mg As Ca As Mg Mg As Ca As Mg Mg As Ca As Mg Mg As Ca As Mg Mg As Ca As Mg Mg As Ca As Mg N Sr C N N Sr C N N Sr C N N Sr C N N Sr C N N Sr C N N Sr C N N Sr C N N Sr C N N Sr C N N Sr C N N Sr C N N Sr C N N Sr C N N Sr C N N Sr C N N Sr C N N Sr C N N Sr C N N Sr C N N Sr C N N Sr C N N Sr C N N Sr C N", "substrate_atoms": 75, "positions_from_the_learned_potential_A": [[-6.51, 1.26, 6.66], [-8.67, 2.51, 7.28], [-8.67, 0.0, 9.12], [-6.5, 1.25, 10.86], [-8.67, 2.5, 11.68], [-6.5, 1.25, 13.58], [-8.67, 2.5, 14.4], [-8.67, 0.0, 16.18], [-6.5, 1.25, 17.96], [-8.67, 2.5, 18.78], [-6.5, 1.25, 20.68], [-8.66, 2.49, 21.48], [-8.68, 0.02, 23.28], [-6.33, 1.24, 25.08], [-8.45, 2.53, 25.79], [-2.17, 1.26, 6.66], [-4.34, 2.51, 7.28], [-4.33, 0.0, 9.12], [-2.17, 1.25, 10.86], [-4.34, 2.5, 11.68], [-2.17, 1.25, 13.58], [-4.34, 2.5, 14.4], [-4.34, 0.0, 16.18], [-2.17, 1.25, 17.96], [-4.34, 2.5, 18.78], [-2.17, 1.25, 20.68], [-4.34, 2.52, 21.48], [-4.39, -0.04, 23.28], [-2.16, 1.2, 24.66], [-4.06, 2.58, 25.68], [-4.34, 5.01, 6.66], [-6.5, -1.25, 7.28], [-6.5, 3.76, 9.12], [-4.34, 5.01, 10.86], [-6.5, -1.25, 11.68], [-4.34, 5.01, 13.58], [-6.5, -1.25, 14.4], [-6.5, 3.75, 16.18], [-4.34, 5.01, 17.96], [-6.5, -1.25, 18.78], [-4.34, 5.01, 20.68], [-6.51, -1.25, 21.48], [-6.48, 3.79, 23.32], [-4.51, 5.1, 25.24], [-6.91, -1.15, 25.96], [-8.67, -2.5, 6.66], [-0.0, 2.51, 7.28], [-10.84, -3.75, 9.12], [-8.67, -2.5, 10.86], [0.0, 2.5, 11.68], [-8.67, -2.5, 13.58], [0.0, 2.5, 14.4], [0.0, 0.0, 16.18], [-8.67, -2.5, 17.96], [0.0, 2.5, 18.78], [-8.67, -2.5, 20.68], [-10.83, -1.24, 21.46], [-10.83, 3.69, 23.23], [-8.8, -2.54, 24.93], [-0.15, 2.47, 25.66], [-0.0, 5.01, 6.66], [-2.17, 6.26, 7.28], [-2.16, 3.76, 9.12], [-10.84, 1.25, 10.86], [-2.17, 6.26, 11.68], [0.0, 5.01, 13.58], [-2.17, 6.26, 14.4], [-2.17, 3.75, 16.18], [0.0, 5.01, 17.96], [-2.17, 6.26, 18.78], [0.0, 5.01, 20.68], [-2.17, 6.24, 21.46], [-2.14, 3.8, 23.21], [-10.8, 1.29, 25.17], [-2.25, 6.36, 25.89], [-1.77, 4.5, 45.18], [-0.22, 2.62, 44.61], [-2.86, 0.74, 44.64], [-3.97, 0.74, 44.09], [-0.53, 2.62, 42.08], [-9.7, -3.01, 41.48], [-1.57, 2.62, 41.44], [-2.62, 2.62, 40.8], [-10.1, 0.69, 38.89], [-3.0, 2.66, 38.22], [-0.29, 0.78, 38.22], [-1.31, 0.88, 37.56], [-3.29, 2.56, 35.64], [-1.62, 0.78, 34.98], [-9.74, -1.1, 34.98], [-10.77, -1.0, 34.32], [-1.88, 4.58, 32.31], [-0.22, 2.69, 31.86], [-2.96, 0.83, 31.67], [-4.02, 0.84, 31.04], [-0.59, 2.5, 27.87], [-4.47, 0.76, 28.52], [-1.82, 2.56, 27.8], [-3.03, 2.64, 27.72], [-7.19, 0.74, 45.18], [-5.64, -1.13, 44.61], [-8.28, 4.5, 44.64], [-9.39, -3.01, 44.09], [-5.95, -1.14, 42.08], [-4.28, 4.49, 41.48], [-6.99, -1.14, 41.44], [-8.04, -1.14, 40.8], [-4.68, 0.69, 38.89], [-8.42, -1.1, 38.22], [-5.71, 4.53, 38.22], [-6.73, 4.63, 37.56], [-8.71, -1.19, 35.64], [-7.03, 4.53, 34.98], [-4.32, -1.1, 34.98], [-5.35, -1.0, 34.32], [-7.42, 0.8, 32.29], [-5.63, -1.06, 31.83], [-8.39, -2.88, 31.68], [-9.42, -2.84, 31.0], [-5.99, -1.11, 29.31], [-9.57, -2.91, 28.45], [-7.01, -1.01, 28.64], [-7.99, -0.92, 27.91], [-1.77, 0.74, 45.18], [-0.22, 6.37, 44.61], [-2.86, 4.5, 44.64], [-3.97, 4.5, 44.09], [-0.53, 6.37, 42.08], [-9.7, 0.74, 41.48], [-1.57, 6.37, 41.44], [-2.62, 6.37, 40.8], [-10.1, -3.07, 38.89], [-3.0, 6.41, 38.22], [-0.29, 4.53, 38.22], [-1.31, 4.63, 37.56], [-3.29, 6.32, 35.64], [-1.62, 4.53, 34.98], [-9.74, 2.66, 34.98], [-10.77, 2.75, 34.32], [-1.91, 0.82, 32.3], [-0.17, 6.46, 31.75], [-2.94, 4.56, 31.7], [-4.01, 4.55, 31.1], [-0.49, 6.56, 29.17], [-4.33, 4.62, 28.54], [-1.55, 6.56, 28.59], [-2.63, 6.53, 27.98], [-7.19, 4.5, 45.18], [-5.64, 2.62, 44.61], [-8.28, 0.74, 44.64], [-9.39, 0.74, 44.09], [-5.95, 2.62, 42.08], [-4.28, 0.74, 41.48], [-6.99, 2.62, 41.44], [-8.04, 2.62, 40.8], [-4.68, 4.44, 38.89], [-8.42, 2.66, 38.22], [-5.71, 0.78, 38.22], [-6.73, 0.88, 37.56], [-8.71, 2.56, 35.64], [-7.03, 0.78, 34.98], [-4.32, 2.66, 34.98], [-5.35, 2.75, 34.32], [-7.37, 4.58, 32.35], [-5.71, 2.69, 31.74], [-8.44, 0.76, 31.61], [-9.47, 0.73, 30.94], [-6.07, 2.72, 29.09], [-9.88, 0.81, 28.36], [-7.12, 2.66, 28.48], [-8.2, 2.61, 27.88]], "relaxed_positions_A": [[-6.51, 1.26, 6.66], [-8.67, 2.51, 7.28], [-8.67, 0.0, 9.12], [-6.5, 1.25, 10.86], [-8.67, 2.5, 11.68], [-6.5, 1.25, 13.58], [-8.67, 2.5, 14.4], [-8.67, 0.0, 16.18], [-6.5, 1.25, 17.96], [-8.67, 2.5, 18.78], [-6.5, 1.25, 20.68], [-8.66, 2.5, 21.52], [-8.68, 0.01, 23.29], [-6.3, 1.25, 25.21], [-8.44, 2.53, 25.82], [-2.17, 1.26, 6.66], [-4.34, 2.51, 7.28], [-4.33, 0.0, 9.12], [-2.17, 1.25, 10.86], [-4.34, 2.5, 11.68], [-2.17, 1.25, 13.58], [-4.34, 2.5, 14.4], [-4.34, 0.0, 16.18], [-2.17, 1.25, 17.96], [-4.34, 2.5, 18.78], [-2.17, 1.25, 20.68], [-4.34, 2.52, 21.51], [-4.38, -0.02, 23.3], [-2.16, 1.2, 24.78], [-4.06, 2.6, 25.7], [-4.34, 5.01, 6.66], [-6.5, -1.25, 7.28], [-6.5, 3.76, 9.12], [-4.34, 5.01, 10.86], [-6.5, -1.25, 11.68], [-4.34, 5.01, 13.58], [-6.5, -1.25, 14.4], [-6.5, 3.75, 16.18], [-4.34, 5.01, 17.96], [-6.5, -1.25, 18.78], [-4.34, 5.01, 20.68], [-6.51, -1.25, 21.51], [-6.5, 3.79, 23.32], [-4.53, 5.12, 25.32], [-6.9, -1.17, 25.97], [-8.67, -2.5, 6.66], [-0.0, 2.51, 7.28], [-10.84, -3.75, 9.12], [-8.67, -2.5, 10.86], [0.0, 2.5, 11.68], [-8.67, -2.5, 13.58], [0.0, 2.5, 14.4], [0.0, 0.0, 16.18], [-8.67, -2.5, 17.96], [0.0, 2.5, 18.78], [-8.67, -2.5, 20.68], [-10.83, -1.24, 21.49], [-10.84, 3.7, 23.26], [-8.84, -2.53, 25.04], [-0.18, 2.5, 25.73], [-0.0, 5.01, 6.66], [-2.17, 6.26, 7.28], [-2.16, 3.76, 9.12], [-10.84, 1.25, 10.86], [-2.17, 6.26, 11.68], [0.0, 5.01, 13.58], [-2.17, 6.26, 14.4], [-2.17, 3.75, 16.18], [0.0, 5.01, 17.96], [-2.17, 6.26, 18.78], [0.0, 5.01, 20.68], [-2.17, 6.24, 21.49], [-2.13, 3.78, 23.21], [-10.8, 1.31, 25.29], [-2.25, 6.34, 25.93], [-1.68, 4.48, 45.15], [-0.13, 2.6, 44.58], [-2.77, 0.72, 44.61], [-3.88, 0.72, 44.06], [-0.44, 2.6, 42.05], [-9.61, -3.03, 41.45], [-1.49, 2.6, 41.41], [-2.53, 2.6, 40.78], [-10.01, 0.67, 38.86], [-2.91, 2.64, 38.2], [-0.2, 0.76, 38.2], [-1.23, 0.86, 37.53], [-3.21, 2.54, 35.61], [-1.53, 0.76, 34.95], [-9.65, -1.12, 34.95], [-10.68, -1.02, 34.29], [-1.83, 4.56, 32.35], [-0.23, 2.66, 31.76], [-2.93, 0.8, 31.68], [-3.97, 0.82, 31.04], [-0.6, 2.52, 28.04], [-4.52, 0.71, 28.39], [-1.83, 2.57, 27.94], [-3.04, 2.63, 27.8], [-7.1, 0.72, 45.15], [-5.55, -1.15, 44.58], [-8.19, 4.48, 44.61], [-9.3, -3.03, 44.06], [-5.86, -1.16, 42.05], [-4.19, 4.48, 41.45], [-6.91, -1.16, 41.41], [-7.95, -1.16, 40.78], [-4.59, 0.67, 38.86], [-8.33, -1.12, 38.2], [-5.62, 4.51, 38.2], [-6.65, 4.61, 37.53], [-8.63, -1.21, 35.61], [-6.95, 4.51, 34.95], [-4.24, -1.12, 34.95], [-5.26, -1.02, 34.29], [-7.37, 0.78, 32.35], [-5.59, -1.08, 31.79], [-8.35, -2.9, 31.69], [-9.37, -2.86, 31.01], [-5.98, -1.13, 29.36], [-9.6, -2.94, 28.37], [-7.02, -1.04, 28.71], [-8.01, -0.95, 27.99], [-1.68, 0.72, 45.15], [-0.13, 6.35, 44.58], [-2.77, 4.48, 44.61], [-3.88, 4.48, 44.06], [-0.44, 6.35, 42.05], [-9.61, 0.72, 41.45], [-1.49, 6.35, 41.41], [-2.53, 6.35, 40.78], [-10.01, -3.09, 38.86], [-2.91, 6.39, 38.2], [-0.2, 4.51, 38.2], [-1.23, 4.61, 37.53], [-3.21, 6.3, 35.61], [-1.53, 4.51, 34.95], [-9.65, 2.64, 34.95], [-10.68, 2.73, 34.29], [-1.88, 0.79, 32.34], [-0.13, 6.45, 31.73], [-2.9, 4.55, 31.74], [-3.97, 4.53, 31.14], [-0.48, 6.53, 29.23], [-4.35, 4.6, 28.52], [-1.56, 6.52, 28.66], [-2.63, 6.49, 28.06], [-7.1, 4.48, 45.15], [-5.55, 2.6, 44.58], [-8.19, 0.72, 44.61], [-9.3, 0.72, 44.06], [-5.86, 2.6, 42.05], [-4.19, 0.72, 41.45], [-6.91, 2.6, 41.41], [-7.95, 2.6, 40.78], [-4.59, 4.42, 38.86], [-8.33, 2.64, 38.2], [-5.62, 0.76, 38.2], [-6.65, 0.86, 37.53], [-8.63, 2.54, 35.61], [-6.95, 0.76, 34.95], [-4.24, 2.64, 34.95], [-5.26, 2.73, 34.29], [-7.33, 4.56, 32.38], [-5.67, 2.67, 31.69], [-8.39, 0.74, 31.67], [-9.43, 0.72, 31.0], [-6.05, 2.69, 29.15], [-9.88, 0.79, 28.36], [-7.11, 2.63, 28.55], [-8.18, 2.58, 27.94]], "largest_force_eV_per_A": 0.04}, "run_times": ["structure search with the learned potential PET-MAD and D3 (171 atoms): 643 s on 16 vCPUs (AMD EPYC).", "r²SCAN+rVV10 potentials and edges of a bulk crystal in our DFT code, 2 runs (4 to 5 atoms): 8 s each on 16 vCPUs (AMD EPYC).", "HSE06 band edges of a bulk crystal in our DFT code, 2 runs (4 to 5 atoms): 6 to 8 s each on 16 vCPUs (AMD EPYC).", "r²SCAN+rVV10 relaxation of a slab in our DFT code, 3 runs (75 to 171 atoms): 41 to 809 s each on 16 vCPUs (AMD EPYC).", "r²SCAN+rVV10 single point of a slab in our DFT code, 3 runs (75 to 171 atoms): 46 to 201 s each on 16 vCPUs (AMD EPYC)."]}